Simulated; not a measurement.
{"material": "P4/mmm TiAlN₂(001) [rock salt (100)] on P4₂/mnm GeO₂(100)", "family": "metals on semiconductors and insulators", "design": {"substrate": "GeO2", "film": "TiAlN2", "fit": 1}, "method": "One abrupt interface between two stoichiometric slabs in vacuum, at 0 K, with the film strained to the substrate. Indices are on the axes of each space group's standard setting. Each crystal was relaxed beforehand in r²SCAN+rVV10 in VASP. The learned potential PET-MAD ranked its faces and endings, and with D3 chose the arrangement, and but for magnetic metals and some other magnets set the film's thinning and inner displacements and each slab's far face, which DFT holds as they are. r²SCAN+rVV10 in our DFT code (PAW, 480 eV, dipole correction) relaxed up to 6 Å on each side of the interface, and the same atoms of each slab alone, for up to three pairs of endings. The values are those of the pair with the highest work of separation less the cost of its two cuts, which is the potential's less what the bare slabs gain in DFT. Band edges are those of the unstrained bulk crystals in HSE06, plus any spin–orbit shift from r²SCAN in VASP, lined up by the atoms' potentials in each slab's middle, and followed to the interface along any field there.", "check_against_measurements": {"summary": "The barriers were compared with published measurements on 249 pairs, whatever face was measured and with a pair's two barriers related by its measured gap, and were 0.45 eV off for electrons and 0.53 for holes (root mean square), with the largest misses on wide gaps. Their differences between two substrates under one metal beat predicting none, though for electrons only narrowly without the gaps of over 5 eV, but those between two metals on one substrate didn't: they were 0.44 eV off against 0.38, though 70% of those measured at 0.2 eV or more had the right sign. The works were compared with those of 62 pairs, mostly from liquid drops on ceramics or glass and then raised by 28% (the median by which the solid metals' calculated surface energies exceed their liquids' measured surface tensions), and were 0.76 J/m² too high on average, most of all on nitrides, SiC and diamond, and their differences were worse than predicting none (1.04 against 0.54 J/m²). The dipole is unchecked. Where two metals' barriers were calculated to differ by 0.65 eV or more, the measured difference was typically a third of that, so a ranking of metals is the calculation's, and may not hold in real contacts. The 25 electron barriers that were calculated at 0.6 eV or less, with 1.5 eV or more for holes, were 0.5 eV too low on average. About a fifth of the library was added after this comparison: most of its magnets, ordered alloys and semimetals, every crystal of over 24 atoms, and those with Pr, Nd or a noble gas. Eleven electron barriers with those metals, seven of them Cr's, were then 0.77 eV off, or 0.43 without Cr on BN, which was 2.2 eV too low. Three more were stopped unfinished.", "properties": {"electron barrier": {"bar": "missed, with an error in a change of substrate of 0.63 eV, against a bar of 0.40 and 1.31 for predicting no change", "least_change_taken_as_resolved": "0.65 eV"}, "hole barrier": {"bar": "missed, with an error in a change of substrate of 0.80 eV, against a bar of 0.40 and 1.71 for predicting no change", "least_change_taken_as_resolved": "0.8 eV"}}, "failed": {"a barrier's change between two metals on one substrate": "an error of 0.44 eV, against a bar of 0.40 and 0.38 for predicting no change", "work of separation": "an error in a change of 1.04 J/m², against a bar of 0.45 and 0.54 for predicting no change"}}, "known_limit": "Against measurements of liquid metals on crystals with a gap, this method's works of separation did worse than predicting no change. They are those of ideal, clean faces, and can be many times the measured ones, above all on diamond, SiC and nitrides.", "warnings": ["Under this face, TiAlN₂'s ordered cell has planes with unlike shares of Al and Ti, where a random alloy's are alike. So its bare levels and the values belong to this ordering and ending, and needn't be the alloy's.", "TiAlN₂ is a small ordered cell, which stands for a crystal whose mixed atoms are usually disordered.", "Nothing tests how far the two crystals would react in time, or whether this interface could be grown. Other faces, endings or oxygen contents can give very different values."], "caution": "Some of these results are doubtful; see the notes after them.", "substrate": {"formula": "GeO2", "space_group": "P4_2/mnm", "lattice_lengths_A": [4.4, 4.4, 2.875], "face": "(100)", "cells_in_the_ending": 1, "outer_planes_before_relaxing": "O, Ge at 0.9 Å, O at 1.7 Å, O at 2.2 Å", "on_the_relaxed_bare_face": "each element's outermost atom lies at a depth of 0.0 Å for O and 1.0 Å for Ge", "hse06_gap_eV": 3.75, "r2scan_rvv10_gap_without_spin_orbit_coupling_eV": 2.51, "spin_orbit_coupling_included": true, "bare_ionisation_energy_eV": 9.57, "bare_electron_affinity_eV": 5.82}, "film": {"formula": "TiAlN2", "space_group": "P4/mmm", "lattice_lengths_A": [2.923, 2.923, 4.207], "face": "(001)", "cells_in_the_ending": 1, "outer_planes_before_relaxing": "TiN, AlN at 2.1 Å", "on_the_relaxed_bare_face": "each element's outermost atom lies at a depth of 0.0 Å for N, 0.0 Å for Ti and 2.1 Å for Al", "note": "The lattice lengths are the unstrained crystal's, and the bare levels the strained film's.", "bare_work_function_eV": 1.62}, "fit": "3 cells of TiAlN₂(001) on 2 of GeO₂(100), with [100] along [001], in 25.3 Å² and 84 atoms; the film is strained by +0.3% and −1.7% in the plane and +0.8% along its normal", "values": {"electron_barrier_eV": 0.07, "hole_barrier_eV": 3.68, "work_of_separation_J_per_m2": 2.33, "shortest_distance_across_A": 1.71, "interface_dipole_eV": -4.27}, "standard_errors": {"work_of_separation_J_per_m2": 0.25, "electron_barrier_eV": 0.34, "hole_barrier_eV": 0.34, "interface_dipole_eV": 0.75, "shortest_distance_across_A": 0.08}, "definitions": {"electron_barrier_eV": "The substrate's conduction edge less the Fermi level.", "hole_barrier_eV": "The Fermi level less the substrate's valence edge.", "work_of_separation_J_per_m2": "The energy to part the interface into two relaxed slabs, with the film still strained.", "shortest_distance_across_A": "The shortest distance between an atom of the substrate and one of the film.", "interface_dipole_eV": "How far joining raises the film's levels against the substrate's, from where a common vacuum level puts them.", "standard_errors": "Rough allowances for tied endings, a field in a slab, charge in r²SCAN's bands or a semimetal's gap on the k-mesh. They aren't statistical, and leave out the method's own error."}, "search": ["the learned potential PET-MAD, with D3's dispersion, relaxed 32 placings of 2 pairs of endings, and has a work of separation of 1.96 J/m² for this one", "GeO₂ ends, before relaxing and in one cell of its face, in O, Ge at 0.9 Å, O at 1.7 Å, O at 2.2 Å", "TiAlN₂ ends, before relaxing and in one cell of its face, in TiN, AlN at 2.1 Å", "TiAlN₂'s indices are on its ordered cell's axes, and its (001) is the (100) face of its parent rock salt"], "other_endings": ["in the same DFT with TiAlN₂ ending in AlN, TiN at 2.1 Å, which ranks 0.50 J/m² behind: electron barrier −0.47 eV, hole barrier 4.22 eV, dipole −2.84 eV and work of separation 1.84 J/m², with a bare work function of 2.52 eV for TiAlN₂ and Al–O nearest across (its joined cell's furthest atom, of O, moved 0.58 Å; less sure, for charge in r²SCAN's own bands and a negative barrier)", "another pair of endings ties with the first, in this ranking or in the potential's alone, so its values could have come first"], "bonding": "shortest distance across 1.71 Å (Ti–O, the film's atom first); contacts within 1.17 times their covalent radii and 0.7 Å of both atoms' shortest: Ti–O 7.9 per nm² at 1.71–2.08 Å", "structure": {"cell_A": [[2.875, 0.0, 0.0], [0.0, 8.799, 0.0], [0.0, 0.0, 43.2]], "symbols": "O Ge O O Ge O O Ge O O Ge O O Ge O O Ge O O Ge O O Ge O O Ge O O Ge O O Ge O O Ge O O Ge O O Ge O O Ge O O Ge O Al N Ti N Al N Ti N Al N Ti N Al N Ti N Al N Ti N Al N Ti N Al N Ti N Al N Ti N Al N Ti N", "substrate_atoms": 48, "positions_from_the_learned_potential_A": [[2.87, 1.6, 6.55], [1.44, 2.12, 7.52], [0.0, 3.2, 8.29], [1.44, 0.92, 8.9], [0.0, 0.0, 9.72], [1.44, 3.54, 10.56], [2.88, 1.34, 11.07], [1.44, 2.2, 11.92], [0.0, 3.06, 12.78], [1.44, 0.86, 13.27], [0.0, 0.0, 14.12], [1.44, 3.54, 14.98], [0.0, 1.34, 15.46], [1.44, 2.2, 16.32], [0.0, 3.06, 17.18], [1.44, 0.86, 17.66], [0.0, 0.0, 18.52], [1.44, 3.56, 19.45], [2.87, 1.32, 19.98], [1.44, 2.21, 20.76], [0.0, 3.09, 21.69], [1.44, 0.97, 22.29], [0.0, 8.68, 22.92], [1.44, 4.06, 24.0], [2.87, 6.0, 6.55], [1.44, 6.52, 7.52], [0.0, 7.6, 8.29], [1.44, 5.32, 8.9], [0.0, 4.4, 9.72], [1.44, 7.94, 10.56], [2.88, 5.74, 11.07], [1.44, 6.6, 11.92], [0.0, 7.46, 12.78], [1.44, 5.26, 13.27], [0.0, 4.4, 14.12], [1.44, 7.94, 14.98], [0.0, 5.74, 15.46], [1.44, 6.6, 16.32], [0.0, 7.46, 17.18], [1.44, 5.26, 17.66], [0.0, 4.4, 18.52], [1.44, 7.98, 19.41], [2.88, 5.75, 19.89], [1.44, 6.63, 20.66], [0.0, 7.51, 21.55], [1.44, 5.42, 22.1], [0.0, 4.46, 22.88], [1.44, 7.98, 23.91], [0.0, 3.17, 36.57], [1.44, 1.7, 36.65], [1.44, 1.7, 34.48], [0.01, 3.17, 34.48], [0.01, 3.17, 32.39], [1.44, 1.7, 32.39], [1.44, 1.7, 30.3], [0.0, 3.17, 30.31], [0.0, 3.2, 28.23], [1.44, 1.69, 28.25], [1.44, 1.71, 26.26], [0.0, 3.15, 26.27], [0.0, 0.24, 36.57], [1.44, 7.57, 36.65], [1.44, 7.57, 34.48], [0.01, 0.24, 34.48], [0.01, 0.24, 32.39], [1.44, 7.57, 32.39], [1.44, 7.56, 30.3], [0.0, 0.23, 30.31], [0.0, 0.2, 28.2], [1.44, 7.55, 28.2], [1.44, 7.58, 26.03], [0.0, 0.26, 26.21], [0.0, 6.1, 36.57], [1.44, 4.64, 36.65], [1.44, 4.63, 34.48], [0.01, 6.1, 34.48], [0.01, 6.1, 32.39], [1.44, 4.63, 32.39], [1.44, 4.65, 30.3], [0.0, 6.1, 30.31], [0.0, 6.11, 28.15], [1.44, 4.66, 28.21], [1.44, 4.61, 26.09], [0.0, 6.1, 26.13]], "relaxed_positions_A": [[2.87, 1.6, 6.55], [1.44, 2.12, 7.52], [0.0, 3.2, 8.29], [1.44, 0.92, 8.9], [0.0, 0.0, 9.72], [1.44, 3.54, 10.56], [2.88, 1.34, 11.07], [1.44, 2.2, 11.92], [0.0, 3.06, 12.78], [1.44, 0.86, 13.27], [0.0, 0.0, 14.12], [1.44, 3.54, 14.98], [0.0, 1.34, 15.46], [1.44, 2.2, 16.32], [0.0, 3.06, 17.18], [1.44, 0.86, 17.66], [0.0, 0.0, 18.52], [1.44, 3.55, 19.4], [2.88, 1.36, 19.83], [1.44, 2.14, 20.71], [-0.0, 3.03, 21.61], [1.44, 0.87, 22.05], [0.0, 8.82, 23.04], [1.44, 3.86, 23.91], [2.87, 6.0, 6.55], [1.44, 6.52, 7.52], [0.0, 7.6, 8.29], [1.44, 5.32, 8.9], [0.0, 4.4, 9.72], [1.44, 7.94, 10.56], [2.88, 5.74, 11.07], [1.44, 6.6, 11.92], [0.0, 7.46, 12.78], [1.44, 5.26, 13.27], [0.0, 4.4, 14.12], [1.44, 7.94, 14.98], [0.0, 5.74, 15.46], [1.44, 6.6, 16.32], [0.0, 7.46, 17.18], [1.44, 5.26, 17.66], [0.0, 4.4, 18.52], [1.44, 7.97, 19.37], [2.88, 5.76, 19.86], [1.44, 6.65, 20.72], [0.0, 7.47, 21.59], [1.44, 5.27, 22.02], [0.0, 4.37, 22.81], [1.44, 7.1, 24.0], [0.0, 2.41, 36.57], [1.43, 0.95, 36.66], [1.44, 0.94, 34.49], [0.0, 2.41, 34.48], [0.0, 2.41, 32.4], [1.44, 0.94, 32.4], [1.44, 0.95, 30.25], [0.0, 2.42, 30.29], [0.0, 2.44, 28.14], [1.44, 0.96, 28.16], [1.44, 0.94, 26.11], [0.0, 2.4, 26.11], [0.0, -0.52, 36.57], [1.43, 6.81, 36.66], [1.44, 6.81, 34.49], [0.0, -0.52, 34.48], [0.0, -0.52, 32.4], [1.44, 6.81, 32.4], [1.44, 6.8, 30.29], [0.0, -0.52, 30.3], [0.0, -0.6, 28.12], [1.44, 6.79, 28.23], [1.44, 6.84, 25.69], [0.0, -0.53, 26.19], [0.0, 5.35, 36.57], [1.43, 3.88, 36.66], [1.44, 3.88, 34.49], [0.0, 5.34, 34.48], [0.0, 5.34, 32.4], [1.44, 3.88, 32.4], [1.44, 3.89, 30.26], [0.0, 5.34, 30.32], [0.0, 5.39, 28.06], [1.44, 3.88, 28.15], [1.44, 3.86, 25.99], [0.0, 5.35, 26.1]], "largest_force_eV_per_A": 0.042}, "notes_on_the_results": {"warnings": ["The Fermi level has reached r²SCAN's own conduction band, whose carriers hold it back, so the barriers are less sure. The edges are read just behind the relaxed atoms.", "The crystals have begun to react or mix, and the values include that. These atoms have lost at least half of their shortest bonds to their own crystal, and are bonded to the other: 1 O of GeO₂ (from Ge to Ti)."]}, "run_times": ["structure search with the learned potential PET-MAD and D3 (84 atoms): 195 s on 16 vCPUs (AMD EPYC).", "r²SCAN+rVV10 potentials and edges of a bulk crystal in our DFT code (6 atoms): 4 s on 16 vCPUs (AMD EPYC).", "HSE06 band edges of a bulk crystal in our DFT code (6 atoms): 5 s on 16 vCPUs (AMD EPYC).", "r²SCAN+rVV10 relaxation of a slab in our DFT code, 5 runs (36 to 84 atoms): 22 to 491 s each on 16 vCPUs (AMD EPYC, Intel Xeon).", "r²SCAN+rVV10 single point of a slab in our DFT code, 5 runs (36 to 84 atoms): 12 to 123 s each on 16 vCPUs (AMD EPYC, Intel Xeon)."]}